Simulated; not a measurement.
{"material": "amorphous Ge₂₁Se₆₀S₁₉", "family": "chalcogenide glasses", "design": {"Ge": 21, "As": 0, "Sb": 0, "Si": 0, "Ga": 0, "chalcogens": {"Se": 76, "S": 24}}, "nominal_atomic_percent": {"Ge": 21, "Se": 60.04, "S": 18.96}, "method": "One small cell of this glass, which a learned potential quenched from the melt. r²SCAN-D3 in the DFT code relaxed the atoms without spin, in a cell whose volume the potential had set, and HSE06 was run on the result. A gap lies between a cell's highest filled and lowest empty levels at Γ. The gap without tail states leaves about four orbitals per hundred atoms out of each band. The formation energy is from the elements' crystals, with no correction. The quench is many orders of magnitude faster than any real melt's, and the glass has no hydrogen or pores, so a deposited film may be denser or lighter. This composition may crystallise or unmix when it is really melted. In tests r²SCAN-D3 lowered the potential's resting cells by 20 to 75 meV/atom, so the potential's structures are approximate.", "check_against_measurements": "None of these values has been checked against measurements.", "atoms_in_the_cell": {"Ge": 17, "S": 15, "Se": 48}, "shows_crystalline_order": false, "formation_energy_ev_per_atom": -0.117, "r2scan_gap_ev": 1.575, "r2scan_gap_without_tail_states_ev": 1.927, "hse06_gap_ev": 2.234, "hse06_gap_without_tail_states_ev": 2.581, "relaxation": {"converged": true, "steps": 18, "energy_change_ev": -2.997, "largest_force_left_ev_per_angstrom": 0.04}, "structure_from_the_learned_potential": {"cubic_cell_side_angstrom": 13.691, "positions_angstrom": {"Ge": [[6.192, 10.005, 11.884], [7.663, 8.573, 6.271], [0.088, 11.914, 2.105], [8.71, 3.368, 12.048], [0.924, 5.008, 12.613], [8.654, 9.502, 9.344], [7.155, 11.534, 4.317], [7.395, 5.409, 4.55], [13.166, 10.025, 6.796], [12.759, 0.367, 4.655], [0.402, 5.329, 9.017], [7.419, 12.034, 0.87], [0.595, 8.982, 4.189], [3.013, 3.259, 0.397], [9.627, 10.219, 12.564], [4.436, 5.59, 2.594], [7.328, 4.759, 0.756]], "S": [[4.9, 13.254, 7.748], [8.152, 13.116, 7.122], [0.132, 11.175, 12.295], [4.565, 8.477, 11.643], [2.537, 6.745, 2.284], [11.302, 9.744, 0.294], [0.926, 1.21, 3.705], [2.35, 6.39, 9.314], [0.621, 3.955, 7.208], [12.276, 8.741, 5.183], [10.483, 9.998, 10.52], [4.241, 3.385, 2.261], [2.589, 4.185, 6.706], [8.818, 12.768, 5.229], [9.368, 9.642, 7.237]], "Se": [[2.343, 11.235, 12.487], [6.598, 2.953, 13.06], [0.054, 8.874, 8.796], [5.372, 11.642, 13.402], [8.571, 7.459, 4.366], [3.674, 4.778, 8.556], [2.302, 0.673, 9.893], [10.401, 4.417, 9.188], [5.932, 10.102, 5.728], [5.908, 6.621, 1.05], [7.859, 8.711, 12.962], [5.492, 13.05, 3.54], [6.506, 0.935, 6.979], [3.391, 1.008, 13.358], [7.951, 7.248, 9.663], [13.521, 3.902, 10.819], [10.595, 1.976, 12.539], [5.094, 5.853, 4.865], [12.376, 6.933, 8.612], [8.13, 10.405, 2.46], [1.976, 13.118, 2.957], [3.152, 0.874, 7.698], [9.934, 1.569, 1.064], [6.501, 7.14, 7.811], [13.244, 12.822, 13.623], [9.093, 12.482, 12.955], [3.306, 4.966, 12.476], [11.098, 2.083, 4.512], [11.761, 11.88, 7.338], [10.0, 5.201, 7.009], [6.828, 10.962, 9.794], [8.044, 3.895, 2.849], [13.268, 13.649, 6.957], [8.086, 4.002, 6.372], [10.586, 8.015, 1.442], [11.583, 2.72, 2.303], [6.998, 0.384, 2.035], [0.732, 9.636, 1.922], [12.318, 6.426, 1.244], [4.139, 1.387, 11.171], [1.483, 10.603, 5.678], [0.704, 3.587, 0.818], [2.947, 9.693, 10.767], [13.551, 7.098, 13.021], [11.893, 12.164, 3.511], [9.168, 5.434, 13.079], [1.71, 6.864, 4.33], [8.373, 3.332, 9.706]]}}, "structure_relaxed_by_dft": {"cubic_cell_side_angstrom": 13.691, "positions_angstrom": {"Ge": [[6.068, 9.943, 12.315], [7.545, 8.587, 6.602], [0.35, 12.156, 2.268], [9.14, 3.188, 12.106], [0.889, 4.802, 12.015], [8.474, 9.407, 9.794], [7.124, 11.691, 4.608], [7.223, 5.565, 4.473], [13.458, 10.006, 6.777], [12.736, 0.641, 4.621], [0.136, 5.305, 8.573], [7.313, 12.205, 1.133], [1.021, 9.09, 4.181], [2.898, 3.19, 0.066], [9.569, 10.346, 12.88], [4.342, 5.633, 2.237], [7.467, 4.667, 0.602]], "S": [[4.523, 13.346, 7.119], [7.947, 12.768, 7.68], [0.107, 10.842, 12.66], [4.35, 8.516, 11.971], [2.56, 6.907, 1.784], [11.119, 9.972, 0.754], [0.667, 1.638, 3.425], [2.082, 6.369, 8.924], [0.426, 3.996, 6.713], [12.659, 8.834, 5.041], [10.382, 9.903, 10.857], [3.98, 3.45, 2.04], [2.412, 4.461, 6.301], [8.738, 12.758, 5.772], [9.231, 9.567, 7.683]], "Se": [[2.226, 11.476, 12.074], [7.123, 2.559, 13.197], [13.128, 8.875, 8.873], [5.237, 11.488, 0.205], [8.674, 7.417, 4.827], [3.269, 4.566, 8.319], [2.444, 0.382, 9.837], [10.127, 2.955, 8.279], [5.89, 10.132, 5.892], [5.809, 6.343, 0.531], [7.861, 8.785, 13.362], [5.49, 13.245, 3.856], [6.444, 0.629, 7.879], [3.492, 0.901, 13.357], [7.749, 7.138, 9.946], [13.439, 3.681, 10.263], [11.156, 2.058, 12.744], [4.921, 6.103, 4.488], [12.048, 6.879, 8.361], [8.195, 10.703, 2.764], [2.002, 13.57, 3.235], [3.218, 1.262, 7.827], [10.703, 1.642, 1.275], [6.228, 7.376, 8.183], [13.334, 12.696, 13.689], [8.967, 12.617, 13.166], [3.285, 4.659, 11.953], [10.931, 2.23, 4.556], [12.286, 11.985, 7.46], [9.436, 4.88, 7.217], [6.724, 10.949, 10.257], [7.988, 4.057, 2.826], [13.534, 0.149, 6.832], [7.447, 4.012, 6.245], [10.987, 7.744, 0.835], [11.653, 3.39, 2.684], [6.89, 0.549, 2.258], [1.382, 10.046, 2.06], [13.183, 7.061, 0.713], [4.345, 0.901, 11.217], [1.996, 10.271, 6.006], [0.549, 3.533, 0.289], [3.12, 9.852, 10.703], [0.266, 7.108, 12.174], [12.09, 12.292, 3.599], [9.235, 5.432, 12.89], [1.461, 6.774, 3.704], [8.441, 2.632, 9.913]]}}, "run_times": ["a learned potential's quench at 0.5 K/ps in LAMMPS, 4 melts to a run, 4 runs (400 to 401 atoms): 4,556 to 4,657 s each on 4 vCPUs (AMD EPYC, Intel Xeon).", "a learned potential's quench of 6 small cells in LAMMPS (80 atoms): 283 s on 4 vCPUs (Intel Xeon).", "r²SCAN-D3 relaxation, 6 runs (78 to 80 atoms): 217 to 515 s each on 16 vCPUs (AMD EPYC, Intel Xeon).", "r²SCAN-D3 single point, 6 runs (78 to 80 atoms): 9 to 36 s each on 16 vCPUs (AMD EPYC, Intel Xeon).", "HSE06 single point, 6 runs (78 to 80 atoms): 28 to 117 s each on 16 vCPUs (AMD EPYC, Intel Xeon)."]}